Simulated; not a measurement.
{"material": "C2/m Lu₂Si₂O₇(110) on P-1 Mg₂V₂O₇(001)", "family": "junctions of semiconductors and insulators", "design": {"substrate": "Mg2V2O7", "film": "Lu2Si2O7", "fit": 1}, "method": "One abrupt interface between two stoichiometric slabs in vacuum, at 0 K, with the film strained to the substrate. Indices are on the axes of each space group's standard setting. Each crystal was relaxed beforehand in r²SCAN+rVV10 in VASP. The learned potential PET-MAD ranked its faces and endings, and with D3 chose the arrangement, and but for magnetic metals and some other magnets set the film's thinning and inner displacements and each slab's far face, which DFT holds as they are. r²SCAN+rVV10 in our DFT code (PAW, 480 eV, dipole correction) relaxed up to 6 Å on each side of the interface, and the same atoms of each slab alone, for up to three pairs of endings. The values are those of the pair with the highest work of separation less the cost of its two cuts, which is the potential's less what the bare slabs gain in DFT. Band edges are those of the unstrained bulk crystals in HSE06, plus any spin–orbit shift from r²SCAN in VASP, lined up by the atoms' potentials in each slab's middle, and followed to the interface along any field there.", "check_against_measurements": {"summary": "The valence offsets were compared with published measurements on 103 pairs, whatever face was measured, and the conduction offsets on 40, many of them derived from measured gaps. They were 0.91 and 0.93 eV off (root mean square). Half of the valence offsets were within 0.38 eV, but 19 missed by over 1 eV, and the worst by 3.9 eV. Sorted afterwards, those with a face that is said to be made neutral by a partly filled plane, or with a warning of a field, did no better than predicting no change, and those with a gap of over 6 eV were about 1.2 eV off. The work and the dipole are unchecked. About a fifth of the library was added after this comparison: most of its magnets, ordered alloys and semimetals, every crystal of over 24 atoms, and those with Pr, Nd or a noble gas.", "properties": {"valence offset": {"bar": "missed, with a mean error in a change of 0.92 eV, against a bar of 0.35 and 1.76 for predicting no change", "least_change_taken_as_resolved": "0.95 eV"}, "conduction offset": {"bar": "missed, with a mean error in a change of 0.70 eV, against a bar of 0.35 and 1.42 for predicting no change", "least_change_taken_as_resolved": "0.95 eV"}}}, "known_limit": "Where our DFT code holds a lanthanide's 4f shell in the core, it uses pslibrary's PAW files with an added f projector. That projector was set by agreement with VASP, so a repeat in VASP isn't wholly independent.", "warnings": ["The 4f electrons of Lu are held in the core, as for a trivalent atom, by pslibrary's PAW files with an added f projector that was set by agreement with VASP.", "Nothing tests how far the two crystals would react in time, or whether this interface could be grown. Other faces, endings or oxygen contents can give very different values."], "substrate": {"formula": "Mg2V2O7", "space_group": "P-1", "lattice_lengths_A": [4.923, 5.367, 10.513], "face": "(001)", "cells_in_the_ending": 1, "outer_planes_before_relaxing": "O₂, Mg at 0.4 Å, V at 0.9 Å, O₂ at 1.8 Å", "on_the_relaxed_bare_face": "each element's outermost atom lies at a depth of 0.0 Å for O, 0.6 Å for Mg and 1.0 Å for V", "hse06_gap_eV": 4.22, "r2scan_rvv10_gap_without_spin_orbit_coupling_eV": 3.02, "spin_orbit_coupling_included": false, "bare_ionisation_energy_eV": 8.21, "bare_electron_affinity_eV": 3.99}, "film": {"formula": "Lu2Si2O7", "space_group": "C2/m", "lattice_lengths_A": [6.701, 8.735, 4.699], "face": "(110)", "cells_in_the_ending": 1, "outer_planes_before_relaxing": "O₂, Lu at 0.4 Å, Si at 0.9 Å, O at 1.6 Å", "on_the_relaxed_bare_face": "each element's outermost atom lies at a depth of 0.0 Å for O, 0.6 Å for Lu and 0.9 Å for Si", "note": "The lattice lengths are the unstrained crystal's, and the bare levels the strained film's.", "hse06_gap_eV": 6.72, "r2scan_rvv10_gap_without_spin_orbit_coupling_eV": 5.47, "spin_orbit_coupling_included": true, "bare_ionisation_energy_eV": 8.36, "bare_electron_affinity_eV": 1.63}, "fit": "1 cell of Lu₂Si₂O₇(110) on 1 of Mg₂V₂O₇(001), with [001] along [100], in 26.1 Å² and 88 atoms; the film is strained by +4.8% and −2.8% in the plane and −0.9% along its normal", "values": {"valence_offset_eV": -0.32, "conduction_offset_eV": 2.18, "work_of_separation_J_per_m2": 2.1, "shortest_distance_across_A": 2.15, "interface_dipole_eV": -0.17, "alignment": "straddling (type I), with the lower conduction edge in Mg₂V₂O₇ and the higher valence edge in Mg₂V₂O₇"}, "standard_errors": {}, "definitions": {"valence_offset_eV": "The film's valence edge less the substrate's.", "conduction_offset_eV": "The film's conduction edge less the substrate's.", "work_of_separation_J_per_m2": "The energy to part the interface into two relaxed slabs, with the film still strained.", "shortest_distance_across_A": "The shortest distance between an atom of the substrate and one of the film.", "interface_dipole_eV": "How far joining raises the film's levels against the substrate's, from where a common vacuum level puts them."}, "search": ["the learned potential PET-MAD, with D3's dispersion, relaxed 32 placings, and has a work of separation of 1.97 J/m² for this one", "Mg₂V₂O₇ ends, before relaxing and in one cell of its face, in O₂, Mg at 0.4 Å, V at 0.9 Å, O₂ at 1.8 Å", "Lu₂Si₂O₇ ends, before relaxing and in one cell of its face, in O₂, Lu at 0.4 Å, Si at 0.9 Å, O at 1.6 Å"], "other_endings": [], "bonding": "shortest distance across 2.15 Å (O–Mg, the film's atom first); contacts within 1.17 times their covalent radii and 0.7 Å of both atoms' shortest: O–Mg 7.7 per nm² at 2.15–2.16 Å, Lu–O 7.7 per nm² at 2.18–2.27 Å, O–V 3.8 per nm² at 2.29 Å", "structure": {"cell_A": [[4.923, 0.0, 0.0], [-0.784, 5.309, 0.0], [0.0, 0.0, 53.76]], "symbols": "O O Mg V O O O V Mg O O O O Mg V O O O V Mg O O O O Mg V O O O V Mg O O O O Mg V O O O V Mg O O O O Lu Si O O O Si Lu O O O O Lu Si O O O Si Lu O O O O Lu Si O O O Si Lu O O O O Lu Si O O O Si Lu O O", "substrate_atoms": 44, "positions_from_the_learned_potential_A": [[2.64, 3.11, 6.83], [0.97, 0.85, 7.09], [4.03, 4.48, 7.41], [1.55, 2.27, 7.78], [0.28, 3.26, 8.37], [2.88, 5.15, 8.78], [2.24, 2.03, 9.45], [3.2, 0.67, 10.1], [0.74, 3.04, 10.59], [4.59, 1.28, 10.88], [1.48, 4.9, 11.03], [4.18, 3.85, 11.86], [1.91, 2.14, 12.12], [0.84, 0.38, 12.33], [3.27, 2.86, 12.89], [4.32, 1.56, 13.58], [2.77, 3.76, 14.16], [0.38, 5.25, 14.34], [0.09, 1.02, 15.14], [1.56, 4.24, 15.65], [0.87, 2.35, 15.82], [3.58, 0.57, 16.07], [0.24, 5.25, 16.91], [2.94, 3.48, 17.16], [2.25, 1.58, 17.33], [3.73, 4.8, 17.84], [3.43, 0.57, 18.64], [1.05, 2.06, 18.81], [-0.5, 4.26, 19.39], [0.55, 2.97, 20.09], [3.76, 0.13, 20.65], [1.9, 3.67, 20.86], [4.55, 1.96, 21.11], [2.28, 0.94, 21.9], [4.16, 4.53, 22.12], [3.08, 2.78, 22.33], [0.59, 5.23, 22.9], [1.7, 3.96, 23.56], [0.85, 0.76, 24.19], [3.37, 2.3, 24.4], [2.29, 3.39, 25.14], [4.6, 1.27, 25.7], [3.07, 4.68, 25.95], [0.81, 2.99, 25.93], [2.41, 0.39, 46.69], [0.01, 3.43, 46.93], [3.39, 2.19, 46.28], [0.88, 4.44, 46.02], [2.03, 3.47, 45.27], [-0.11, 4.97, 44.79], [4.12, 1.85, 44.34], [0.13, 0.68, 43.65], [2.6, 3.14, 43.2], [1.4, 1.33, 42.87], [3.32, 5.1, 42.66], [1.1, 3.86, 41.61], [3.83, 2.26, 41.6], [2.6, 0.52, 41.16], [0.14, 2.88, 40.73], [1.11, 1.76, 40.01], [4.3, 3.73, 39.57], [3.35, 0.39, 39.14], [3.53, 4.59, 38.41], [1.85, 1.63, 37.98], [-0.16, 5.21, 37.55], [2.57, 3.6, 37.54], [0.38, 2.38, 36.41], [3.1, 0.77, 36.4], [1.09, 4.34, 35.97], [4.34, 1.39, 35.53], [0.38, 0.28, 34.81], [3.57, 2.24, 34.38], [1.84, 4.21, 33.94], [2.81, 3.1, 33.22], [1.13, 0.15, 32.79], [4.04, 3.72, 32.35], [1.84, 2.11, 32.34], [4.58, 0.87, 31.2], [1.59, 4.62, 31.15], [0.36, 2.85, 30.73], [2.83, 5.22, 30.3], [3.77, 4.08, 29.59], [2.93, 0.83, 29.14], [1.14, 2.74, 28.71], [2.07, 1.6, 27.98], [-0.38, 3.92, 27.54], [3.21, 2.23, 27.0], [1.05, 0.59, 27.23]], "relaxed_positions_A": [[2.64, 3.11, 6.83], [0.97, 0.85, 7.09], [4.03, 4.48, 7.41], [1.55, 2.27, 7.78], [0.28, 3.26, 8.37], [2.88, 5.15, 8.78], [2.24, 2.03, 9.45], [3.2, 0.67, 10.1], [0.74, 3.04, 10.59], [4.59, 1.28, 10.88], [1.48, 4.9, 11.03], [4.18, 3.85, 11.86], [1.91, 2.14, 12.12], [0.84, 0.38, 12.33], [3.27, 2.86, 12.89], [4.32, 1.56, 13.58], [2.77, 3.76, 14.16], [0.38, 5.25, 14.34], [0.09, 1.02, 15.14], [1.56, 4.24, 15.65], [0.87, 2.35, 15.82], [3.58, 0.57, 16.07], [0.24, 5.25, 16.91], [2.94, 3.48, 17.16], [2.25, 1.58, 17.33], [3.73, 4.8, 17.84], [3.43, 0.57, 18.64], [1.05, 2.06, 18.81], [-0.5, 4.26, 19.39], [0.55, 2.97, 20.09], [3.76, 0.13, 20.65], [1.9, 3.67, 20.86], [4.54, 1.96, 21.1], [2.29, 0.95, 21.89], [4.18, 4.52, 22.1], [3.08, 2.78, 22.33], [0.59, 5.24, 22.89], [1.71, 3.99, 23.57], [0.83, 0.79, 24.17], [3.35, 2.29, 24.38], [2.29, 3.39, 25.15], [4.59, 1.28, 25.69], [3.07, 4.69, 25.94], [0.79, 3.01, 25.92], [2.39, 0.41, 46.6], [-0.01, 3.46, 46.84], [3.37, 2.21, 46.19], [0.86, 4.46, 45.93], [2.02, 3.5, 45.18], [-0.13, 4.99, 44.7], [4.1, 1.87, 44.25], [0.11, 0.71, 43.56], [2.58, 3.17, 43.11], [1.38, 1.35, 42.77], [3.31, 5.12, 42.57], [1.08, 3.89, 41.52], [3.81, 2.28, 41.5], [2.58, 0.55, 41.07], [0.12, 2.9, 40.64], [1.09, 1.79, 39.92], [4.28, 3.75, 39.48], [3.33, 0.41, 39.05], [3.52, 4.61, 38.32], [1.84, 1.66, 37.89], [-0.18, 5.23, 37.46], [2.55, 3.62, 37.44], [0.36, 2.4, 36.32], [3.09, 0.79, 36.31], [1.07, 4.37, 35.88], [4.32, 1.41, 35.44], [0.36, 0.3, 34.72], [3.55, 2.27, 34.29], [1.82, 4.24, 33.85], [2.79, 3.12, 33.13], [1.11, 0.17, 32.69], [4.02, 3.74, 32.26], [1.83, 2.14, 32.25], [4.58, 0.9, 31.14], [1.56, 4.64, 31.08], [0.34, 2.88, 30.69], [2.83, 5.24, 30.24], [3.76, 4.09, 29.53], [2.95, 0.86, 29.08], [1.1, 2.74, 28.67], [2.04, 1.61, 27.95], [-0.4, 3.92, 27.51], [3.16, 2.27, 26.95], [1.04, 0.58, 27.2]], "largest_force_eV_per_A": 0.063}, "run_times": ["structure search with the learned potential PET-MAD and D3 (88 atoms): 207 s on 16 vCPUs (AMD EPYC).", "r²SCAN+rVV10 potentials and edges of a bulk crystal in our DFT code (22 atoms): 8 s on 16 vCPUs (AMD EPYC).", "HSE06 band edges of a bulk crystal in our DFT code (22 atoms): 21 s on 16 vCPUs (Intel Xeon).", "r²SCAN+rVV10 potentials and edges of a bulk crystal in our DFT code (11 atoms): 4 s on 16 vCPUs (AMD EPYC).", "HSE06 band edges of a bulk crystal in our DFT code (11 atoms): 17 s on 16 vCPUs (AMD EPYC).", "r²SCAN+rVV10 relaxation of a slab in our DFT code, 2 runs (44 to 88 atoms): 80 to 939 s each on 16 vCPUs (AMD EPYC).", "r²SCAN+rVV10 single point of a slab in our DFT code, 2 runs (44 to 88 atoms): 35 to 235 s each on 16 vCPUs (AMD EPYC).", "r²SCAN+rVV10 relaxation of a slab in our DFT code (44 atoms): 69 s on 16 vCPUs (AMD EPYC).", "r²SCAN+rVV10 single point of a slab in our DFT code (44 atoms): 30 s on 16 vCPUs (AMD EPYC)."]}